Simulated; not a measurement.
{"formula": "CeEuOS2", "space_group": "P4/nmm", "property": "magnetic ground state among collinear orders", "method": {"name": "r²SCAN", "program": "dft", "known_error": "On compounds of Ce, Yb and the actinides in our tests, it told rightly whether a magnet has a net moment or is an antiferromagnet in 29 of 41, and gave moments to 30 of 43 that have no magnetic order. Its competing phases and elements may have used any of our builds. Put on one zero, their energies agreed within 0.13 meV per atom in nine of ten, but about one magnetic run in fifty ended in another state."}, "notes": ["The moments are spins alone, and a site's is that within a sphere whose radius is about 0.4 of its atom's shortest bond.", "A label such as S1 counts that element's sites, in the structure's order.", "The polarisation is averaged over about 0.1 eV.", "r²SCAN leaves the 4f electron of trivalent Ce at the Fermi level, which can make an insulator a metal. A partly filled 4f shell has several states in r²SCAN, and a calculation can end in one that is up to 0.1 eV per atom above the lowest. r²SCAN can make the volume of a compound of divalent Eu 5% too small.", "r²SCAN can give a metal moments that are too large, or that the real one lacks, and can choose the wrong order.", "The moment on Ce is the spin alone, without the orbital moment, which opposes the spin and is usually larger."], "caution": "Some of these results are doubtful; see the notes after them.", "structure": {"origin_choice": 2, "cell": {"a": 3.953, "c": 13.858}, "sites": [["Ce", "2c", 0.25, 0.25, 0.0906], ["Eu", "2c", 0.25, 0.25, 0.6162], ["O", "2a", 0.75, 0.25, 0], ["S", "2c", 0.25, 0.25, 0.4034], ["S", "2c", 0.25, 0.25, 0.8174]], "relaxed_in": "r²SCAN", "starting_structure": "a guess, made by putting other elements into another crystal's structure, and relaxing or resizing it with learned potentials"}, "values": {"magnetic_order": "ferromagnetic", "kind_of_order_is_decided_in_this_method": true, "net_moment_μB_per_formula_unit": 7.0, "magnetisation_T": 0.75, "site_moments_μB": {"Ce": 0.49, "Eu": 6.51, "O": -0.04, "S1": -0.09, "S2": -0.07}, "spin_polarisation_at_fermi_level_percent": 100, "whole_band_gap_of_the_insulating_spin_eV": 1.8, "list_of_orders": [{"order": "parallel spins with the moments on Ce reversed", "energy_meV_per_magnetic_atom": -21}, {"order": "parallel spins", "energy_meV_per_magnetic_atom": 0}, {"order": "spins opposed in all of the Ce–Ce pairs at 3.76 Å, none of the Eu–Eu pairs at 4.26 Å, none of the Ce–Eu pairs at 4.93 Å, none of the Ce–Ce pairs at 5.59 Å and none of the Eu–Eu pairs at 5.59 Å", "energy_meV_per_magnetic_atom": 15.7}, {"order": "spins opposed in half of the Ce–Ce pairs at 3.76 Å, half of the Eu–Eu pairs at 4.26 Å, half of the Ce–Eu pairs at 4.93 Å, all of the Ce–Ce pairs at 5.59 Å and all of the Eu–Eu pairs at 5.59 Å", "energy_meV_per_magnetic_atom": 25}]}, "ground_state": {"method": "r²SCAN", "program": "dft", "energy_above_hull_meV_per_atom": 0}, "notes_on_the_results": {"notes": ["By their coarse meshes of k-points, the list's energies can be several meV off.", "The pairs that S bridges at over 140° are Eu–S–Eu at 5.59 Å (169°).", "This is the lowest state found from 21 collinear starts. The list's distances and energies, per Eu, are from rougher runs with fewer k-points, on the structure relaxed from parallel spins. With the two compared states relaxed and with the full k-points, the best other state (spins opposed in all of the Ce–Ce pairs at 3.76 Å, none of Eu–Eu at 4.26 Å, all of Ce–Eu at 4.93 Å, none of Ce–Ce at 5.59 Å and none of Eu–Eu at 5.59 Å) lies 15.5 meV per Eu higher. The list leaves out further states, from +20 up.", "It is a half-metal, with its gap in the minority spin. r²SCAN puts europium's filled 4f states too high, which often closes a gap, and then makes its magnetic order and spin polarisation unreliable. In that functional the crystal's electrons nearly fill whole bands, so the real one may well be a semiconductor."]}}